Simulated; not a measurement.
{"film": "amorphous InGaZnO₄ of low density (5.53 g/cm³)", "defect": "a doubly ionised oxygen vacancy", "series": "Oxygen vacancies in whole cells of amorphous In–Ga–Zn oxides, from film to film", "method": "Plane-wave PAW DFT in our DFT code, at the one k-point (¼, ¼, ¼) and at the film's own fixed lattice. r²SCAN found the structures, with the middle of a smooth cutoff at 330 eV in the searches and then at 540 eV. HSE06, DD-PBE0 and HISS are single points at those structures, at 510 eV. DD-PBE0 has 1/ε∞ = 0.292 of exact exchange, by the film's calculated ε∞, and HISS is a double range-separated hybrid. An even number of electrons was relaxed without spin, and then tested for a lower magnetic state in r²SCAN, but not in the hybrids. \"HSE06, relaxed\" has each structure converged again in HSE06. The search alone was at the k-point (½, ½, ½). A site is named by the metals about its O in the perfect film. A vacancy's site is the O's place that is left over when all O are matched to those by the least movement. The vacancy was relaxed at every O, and again with each near O halfway into it. Further starts came from a learned potential, which relaxed nine hard shakes at every O, and annealed the 16 lowest sites for 16 ps at up to 900 K. The neutral vacancy was relaxed at every O and about the lowest ionised forms, with metals drawn together, but had no anneal of its own, which may raise the level. A neutral form counts only if it keeps its electrons, though one that gives them to the conduction band may lie lower. A minimum or a hop wasn't kept if its atoms that move over 0.5 Å (16 or more, for a neutral form) form a chain across the cell, and so join their own images. A glass can relax for good when it's disturbed. So at low or limiting minima the defect was undone and the film relaxed, and any gain of over 0.05 eV was added back there, and at each minimum that is nearer to that film than to the first. That test can miss a gain, so a low site may still owe some of its depth to one. It can also find a gain that a form hadn't taken, which puts that form too high. A vacancy's O was put back in its own place and in other holes, 24 of them for the lowest sites. Hops between those minima were then tried in rounds, the likeliest to carry the flow first, by nudged elastic bands, and each saddle was converged and relaxed down both sides. It gets the lesser of their gains, and lies no lower than either. A converged elastic band also joins its own ends, at its top, and a low one that failed to was run longer, with twice the images. A band can step over a narrow saddle or a gain, or pass through a minimum or a hop that spans the cell, and so may join its ends too low. A minimum's chain across the cell was counted from the first film. But once the search had ended, up to two refused minima of charge +2 were tested further, if they lay over 0.05 eV under the lowest and had no chain as counted from a film that had relaxed for good. Each was kept if it stayed that low after more tests for a gain, and also after allowing for its change against plain vacancies in a cell four times as large. A gain that those tests found was also added back at any kept minimum that is nearer to its film than to every earlier one. The long-range barrier is the top of the lowest way that was found from a site to its own periodic image, over the cell's lowest site, without the zero-point energy. The diffusivity D is that of one defect in equilibrium on the whole periodic network, as the mean of three axes. The search aims at the lowest way in any direction, so D is often that of one channel, which repeats from cell to cell. Rates are from harmonic transition-state theory with quantum modes and no thermal expansion, times Skodje and Truhlar's tunnelling factor for a parabolic barrier. A prefactor is one saddle's rate divided by exp(−barrier/kT), so it includes the zero-point energy, which the barrier leaves out. Every method's rate has r²SCAN's prefactor, in which any other mode within 15 cm⁻¹ of zero counts as 15. The modes are the whole cell's, at the search's settings. A site's share of the time includes its vibrations' free energy, and a rate from the lowest site counts only for that site's share. Only the sites and saddles that matter most were converged at 540 eV, and have their own hybrids and modes. The rest keep the search's energies, moved as those moved on average, though a hybrid can reorder them by a few tenths of an eV. A linear fit of ours, of the hybrids' energies to interatomic distances, then picked any further minima of charge +2 that a hybrid might put under the lowest, and up to three of those were converged too. One was passed over if it lay in another relaxed film, or if its own or a neighbour's undoing showed a gain in r²SCAN, or by that fit one of over half its depth in a hybrid. No value is the fit's. It also picked saddles to converge, where their assumed heights made a hybrid's way across seem too low or too high. A step's free energy is never taken as lower than that of either end. Where unconverged minima more than halved D in that way, the weightiest were converged too. A missed hop would make D too low, and a missed deeper site too high. A real film also has rarer and deeper sites than one cell, and other defects that trap, so fewer defects should move more slowly there. A formation energy has the Fermi level at the same method's conduction edge, with the atoms at rest, counts O from ½O₂ and H from ½H₂, and has Kumagai and Oba's correction for a charge's images, as the mean over the cell's converged structures at that charge. The level is the Fermi level at which the lowest forms that were found at the two charges tie, wherever they lie in the cell. It's counted from that edge, so one in the gap is negative. D is the vacancy's, as the net flow of O that it carries, and not a tracer's. D at the edge is for the Fermi level at the conduction edge, if the ionised vacancy freely becomes the cell's lowest neutral one, which is assumed not to move. That one's hops would raise it, and a lower neutral form would lower it. It leaves out the charge +1, and the change in vibrations between those two. In, Ga and Zn count as bonded to O within 2.65, 2.35 and 2.5 Å, and to H within 2.45, 2.2 and 2.25. A bond to O is broken or made if it passes that by 0.15 Å on both sides.", "film's_making": "The film is modelled by 8 cubic, periodic and stoichiometric cells of 168 atoms, with no surface and no hydrogen of their own. A learned potential cooled each from a melt, at 10 K/ps from 1,900 to 700 K, in a swollen box that it then released, which left it less dense, with wider voids. r²SCAN relaxed the cells to zero pressure, though a cube keeps a shear stress of about 1 GPa, and aged them: it put a vacancy (neutral, and +2) or a proton at each O, or a hydride beside each metal atom, relaxed, undid that and relaxed again, and kept any form that was over 0.04 eV lower with no O–O or metal–metal bond. A wider search can still find lower ones. A sputtered or ALD film isn't made so, and its structure may differ.", "known_errors": "An ionised vacancy's change fills much of so small a cell, so one cell's figures are rough. In six cells of different compositions, r²SCAN's search went on with more starts at every O, about 65% more hops and a longer anneal at 1,000 K. That found a lower way across in three, by 0.10 to 0.32 eV, and moved the barrier by 0.13 eV (root mean square; 9%) and D at 300 °C by 0.9 of a decade. In 12 cells the lowest site and the two weightiest saddles were converged again in a cell eight times as large, in r²SCAN at the lower cutoff and with no new search. The heights of 19 saddles moved by 0.27 eV (root mean square; 19% of the mean barrier), and by up to 0.8, while 5 didn't converge. None of those cells was of lowered density. A minimum that is nearer to several relaxed films than to the first takes the greatest of their gains, which may be too much. At the search's own sites every method takes r²SCAN's gain, which the lowest has in about a third of the cells. Some of a site's depth in a hybrid may be a gain of the film's that r²SCAN lacks. The remaining tests were of single hops in such films. At the full cutoff and with opposite finite differences, 12 hops' r²SCAN prefactors moved by 0.08 of a decade (root mean square; 20%), but the harmonic approximation itself wasn't tested. At the same structures, 31 r²SCAN barriers differed in VASP by 0.05 eV (root mean square; 6%). Against the RPA at the same structures, 36 barriers of defects with H were on average 12% lower in r²SCAN, and 7 to 8% in HSE06 and DD-PBE0, while HISS's scattered by 12%. For 24 of bare vacancies, the root mean square difference was 5% in HSE06 and DD-PBE0, 10% in r²SCAN and 14% in HISS.", "lab_check": "We found no measured barrier or rate that is known to be this defect's, so these values are unchecked. Models of films' anneals and transistors' drift that were built on like calculations have missed their tests against measurements.", "cell": {"name": "cell 1", "atoms": "In24 Ga24 Zn24 O96", "side_Å": 13.11, "film's_density_g/cm³": 5.53, "defects_per_cm³": "4e+20"}, "search": "693 relaxations and 630 tried hops gave 460 minima and 308 saddles that were kept. Of those, 8 sites and 10 tops were converged at 540 eV and kept, which in r²SCAN at 300 °C have 98% of the defect's time and 82% of the resistance. The main ones are given.", "lowest_sites": [{"site": "O 79 (In2GaZn)", "film's_change": {"furthest_move": "O by 0.69 Å", "move_over_0.5_Å": "1 O", "bonds_broken": "1 Zn–O"}, "over_the_lowest_eV": {"r²SCAN": 0.0, "HSE06": 0.0, "DD-PBE0": 0.0, "HISS": 0.14, "HSE06, relaxed": 0.0}, "share_of_the_defect's_time_in_r²SCAN": {"100 °C": "10%", "400 °C": "5%"}}, {"site": "O 79 (In2GaZn)", "film's_change": {"furthest_move": "O by 0.65 Å", "move_over_0.5_Å": "1 O and 1 Zn", "bonds_broken": "2 In–O and 1 Zn–O"}, "over_the_lowest_eV": {"r²SCAN": 0.04, "HSE06": 0.01, "DD-PBE0": 0.02, "HISS": 0.16, "HSE06, relaxed": 0.0}, "share_of_the_defect's_time_in_r²SCAN": {"100 °C": "9%", "400 °C": "8%"}}, {"site": "O 79 (In2GaZn)", "film's_change": {"furthest_move": "O by 1.75 Å", "move_over_0.5_Å": "6 O, 1 In and 1 Ga", "bonds_broken": "2 In–O, 1 Ga–O and 2 Zn–O", "bonds_made": "3 In–O and 1 Ga–O"}, "over_the_lowest_eV": {"r²SCAN": 0.06, "HSE06": 0.08, "DD-PBE0": 0.12, "HISS": 0.34, "HSE06, relaxed": 0.04}, "share_of_the_defect's_time_in_r²SCAN": {"100 °C": "57%", "400 °C": "55%"}}, {"site": "O 103 (InGaZn)", "film's_change": {"furthest_move": "Zn by 1.40 Å", "move_over_0.5_Å": "2 Zn, 5 O, 1 Ga and 1 In", "bonds_broken": "2 In–O, 2 Ga–O and 1 Zn–O", "bonds_made": "1 In–O, 1 Ga–O and 1 Zn–O"}, "over_the_lowest_eV": {"r²SCAN": 0.2, "HSE06": 0.08, "DD-PBE0": 0.02, "HISS": 0.0, "HSE06, relaxed": 0.09}, "share_of_the_defect's_time_in_r²SCAN": {"100 °C": "0%", "400 °C": "0%"}, "notes": ["The fit picked this site."]}], "lowest_way_across_in_r²SCAN": {"steps": 15, "sites": "O 138 (GaZn3), O 99 (In3Zn), O 145 (In3Ga), O 148 (InGaZn2), O 79 (In2GaZn), O 103 (InGaZn), O 76 (InGaZn), O 109 (Ga2Zn), O 138 (GaZn3)"}, "limiting_steps": [{"step": "O moves into the vacancy", "top": "a saddle", "sites": ["InGaZn2", "In3Ga"], "O_moves_Å": 2.56, "film's_change": {"furthest_move": "O by 2.56 Å", "move_over_0.5_Å": "4 O and 1 Ga", "bonds_broken": "1 In–O and 1 Zn–O", "bonds_made": "1 In–O and 1 Zn–O"}, "moving_O's_metals": "Ga at 1.77 Å (4 O), In at 1.98 Å (5 O)", "atoms_within_3.5_Å_of_the_moving_O_xyz": "O 0.00 0.00 0.00; Ga -0.34 -1.68 -0.47; In 1.75 0.88 0.26; O -0.20 2.36 0.88; O -1.92 -1.31 -1.30; Zn -1.30 2.31 -0.88; In -1.13 1.31 2.47; O -0.74 -2.82 0.89; O 2.84 -0.38 -1.21; O 0.76 -2.48 -1.73; O 2.75 -0.22 1.79; Zn 1.79 0.12 -2.85; In -1.62 -0.29 -3.01; O -2.34 -0.43 2.53", "imaginary_wavenumber_cm⁻¹": 123, "over_the_lowest_site_eV": {"r²SCAN": 1.4, "HSE06": 1.31, "DD-PBE0": 1.32, "HISS": 1.46, "HSE06, relaxed": 1.3}, "prefactor_from_r²SCAN's_lowest_site_THz": {"100 °C": 72.0, "200 °C": 76.0, "300 °C": 78.0, "400 °C": 80.0}, "share_of_the_network's_resistance_in_r²SCAN": {"100 °C": "56%", "400 °C": "24%"}}, {"step": "the film rearranges about the defect", "top": "a saddle", "sites": ["Ga2Zn"], "O_moves_Å": 1.28, "film's_change": {"furthest_move": "O by 1.43 Å", "move_over_0.5_Å": "5 O and 2 Ga", "bonds_broken": "3 In–O and 1 Ga–O", "bonds_made": "2 In–O and 2 Ga–O"}, "moving_O's_metals": "Ga at 1.87 Å (5 O), In at 2.01 Å (5 O), Ga at 2.33 Å (5 O)", "atoms_within_3.5_Å_of_the_moving_O_xyz": "O 0.00 0.00 0.00; Ga -1.12 -0.24 -1.48; In 0.87 -1.72 0.57; Ga -1.59 1.41 0.94; O -1.67 1.61 -0.85; O -1.85 -0.11 1.95; O -0.06 -1.69 -2.14; O 0.65 -1.50 2.75; O -2.91 -1.02 -1.06; O -0.79 2.64 2.06; Ga -0.76 -0.50 3.37", "imaginary_wavenumber_cm⁻¹": 75, "over_the_lowest_site_eV": {"r²SCAN": 1.4, "HSE06": 1.45, "DD-PBE0": 1.49, "HISS": 1.71, "HSE06, relaxed": 1.45}, "prefactor_from_r²SCAN's_lowest_site_THz": {"100 °C": 69.0, "200 °C": 63.0, "300 °C": 60.0, "400 °C": 59.0}, "share_of_the_network's_resistance_in_r²SCAN": {"100 °C": "12%", "400 °C": "16%"}}, {"step": "the film rearranges about the defect", "top": "a saddle", "sites": ["Ga2Zn"], "O_moves_Å": 1.12, "film's_change": {"furthest_move": "O by 1.12 Å", "move_over_0.5_Å": "2 O", "bonds_broken": "1 In–O", "bonds_made": "1 Ga–O"}, "moving_O's_metals": "Zn at 1.97 Å (4 O), In at 2.13 Å (6 O), In at 2.56 Å (5 O)", "atoms_within_3.5_Å_of_the_moving_O_xyz": "O 0.00 0.00 0.00; Zn -0.09 0.34 1.94; In 0.87 -1.95 0.02; In -2.15 -0.78 -1.16; Ga 2.68 0.67 -0.01; O -1.11 2.46 0.72; Ga -0.75 2.46 -1.12; O -0.14 -1.72 2.22; O -1.40 -2.48 -0.10; O 2.69 -0.96 0.80; O 0.00 1.57 -2.54; O -2.76 1.21 -0.98; Ga -1.88 -1.99 1.70; Zn -2.77 1.36 0.95; O 2.69 0.45 -1.75; O 1.60 -2.17 -2.02; O -3.00 -0.56 1.43", "imaginary_wavenumber_cm⁻¹": 144, "over_the_lowest_site_eV": {"r²SCAN": 1.4, "HSE06": 1.58, "DD-PBE0": 1.65, "HISS": 2.0, "HSE06, relaxed": 1.58}, "prefactor_from_r²SCAN's_lowest_site_THz": {"100 °C": 150.0, "200 °C": 110.0, "300 °C": 97.0, "400 °C": 88.0}, "share_of_the_network's_resistance_in_r²SCAN": {"100 °C": "14%", "400 °C": "13%"}}, {"step": "O moves into the vacancy", "top": "a saddle", "sites": ["GaZn2", "InGa2"], "O_moves_Å": 1.78, "film's_change": {"furthest_move": "O by 1.78 Å", "move_over_0.5_Å": "4 O and 1 Ga", "bonds_broken": "1 Ga–O", "bonds_made": "1 In–O and 1 Ga–O"}, "moving_O's_metals": "Ga at 1.83 Å (4 O), In at 2.04 Å (5 O)", "atoms_within_3.5_Å_of_the_moving_O_xyz": "O 0.00 0.00 0.00; Ga -0.61 -1.72 0.03; In 2.00 0.41 0.03; O -2.38 -1.42 0.42; O 1.70 1.10 -2.08; Ga -0.20 1.05 -2.70; In 0.01 2.26 1.84; O 1.57 2.47 0.37; O 0.20 -2.58 1.51; O 0.82 0.57 2.92; Ga 0.48 -1.30 2.80; O 2.94 -1.34 -0.58; O -0.42 -3.04 -1.26; O -0.38 2.78 -2.05", "imaginary_wavenumber_cm⁻¹": 97, "over_the_lowest_site_eV": {"r²SCAN": 1.59, "HSE06": 1.53, "DD-PBE0": 1.56, "HISS": 1.81, "HSE06, relaxed": 1.51}, "prefactor_from_r²SCAN's_lowest_site_THz": {"100 °C": 240.0, "200 °C": 200.0, "300 °C": 180.0, "400 °C": 170.0}, "share_of_the_network's_resistance_in_r²SCAN": {"100 °C": "2%", "400 °C": "11%"}, "sets_the_barrier_in": ["HSE06", "DD-PBE0", "HISS", "HSE06, relaxed"]}, {"step": "O moves into the vacancy", "top": "a saddle", "sites": ["Ga2Zn", "GaZn3"], "O_moves_Å": 1.41, "film's_change": {"furthest_move": "O by 1.69 Å", "move_over_0.5_Å": "4 O, 2 Zn and 1 In", "bonds_broken": "4 In–O, 1 Ga–O and 1 Zn–O", "bonds_made": "2 In–O and 2 Ga–O"}, "moving_O's_metals": "Zn at 1.94 Å (4 O), Ga at 2.08 Å (5 O), In at 2.11 Å (6 O), In at 2.64 Å (6 O)", "atoms_within_3.5_Å_of_the_moving_O_xyz": "O 0.00 0.00 0.00; Zn 1.79 -0.61 0.41; Ga 0.75 1.76 -0.82; In -1.34 -0.49 -1.55; In -1.34 -1.63 1.58; O -0.78 1.50 -2.04; O 2.46 1.26 0.04; O -1.47 -2.39 -0.46; O -0.23 2.96 0.19; O 1.95 -2.16 -0.88; O -2.79 -0.26 1.84; O 2.36 -1.15 2.16; In -2.24 2.62 -0.56", "imaginary_wavenumber_cm⁻¹": 86, "over_the_lowest_site_eV": {"r²SCAN": 1.43, "HSE06": 1.56, "DD-PBE0": 1.69, "HISS": 2.11, "HSE06, relaxed": 1.56}, "prefactor_from_r²SCAN's_lowest_site_THz": {"100 °C": 1900.0, "200 °C": 1300.0, "300 °C": 1000.0, "400 °C": 870.0}, "share_of_the_network's_resistance_in_r²SCAN": {"100 °C": "7%", "400 °C": "6%"}, "sets_the_barrier_in": ["r²SCAN"]}], "long-range_barrier_eV": {"r²SCAN": 1.43, "HSE06": 1.53, "DD-PBE0": 1.56, "HISS": 1.8, "HSE06, relaxed": 1.51}, "its_range_across_methods": {"eV": 0.37, "percent_of_their_mean": 24}, "that_barrier_plus_the_lowest_site's_formation_energy_eV": {"r²SCAN": 3.68, "HSE06": 3.96, "DD-PBE0": 4.95, "HISS": 4.98, "HSE06, relaxed": 4.02}, "plainly_relaxed_vacancies_over_the_lowest_site_in_r²SCAN_eV": {"least": 0.0, "median": 1.6}, "level_(+2/0)_between_the_lowest_forms,_from_the_conduction_edge_eV": {"DD-PBE0": -0.37, "HSE06, relaxed": 0.01}, "diffusivity": {"100 °C": {"log10_of_D_in_cm²/s": {"r²SCAN": -20.4, "HSE06": -21.0, "DD-PBE0": -21.4, "HISS": -23.5, "HSE06, relaxed": -21.3}, "range_in_decades": 3.1, "log10_of_D_at_the_edge": {"r²SCAN": -20.4, "HSE06": -21.0, "DD-PBE0": -30.8, "HISS": -27.6, "HSE06, relaxed": -21.3}}, "200 °C": {"log10_of_D_in_cm²/s": {"r²SCAN": -16.5, "HSE06": -16.9, "DD-PBE0": -17.2, "HISS": -18.7, "HSE06, relaxed": -17.1}, "range_in_decades": 2.2, "log10_of_D_at_the_edge": {"r²SCAN": -16.5, "HSE06": -16.9, "DD-PBE0": -24.3, "HISS": -21.8, "HSE06, relaxed": -17.1}}, "300 °C": {"log10_of_D_in_cm²/s": {"r²SCAN": -14.0, "HSE06": -14.2, "DD-PBE0": -14.5, "HISS": -15.6, "HSE06, relaxed": -14.4}, "range_in_decades": 1.6, "log10_of_D_at_the_edge": {"r²SCAN": -14.0, "HSE06": -14.2, "DD-PBE0": -20.1, "HISS": -18.1, "HSE06, relaxed": -14.4}}, "400 °C": {"log10_of_D_in_cm²/s": {"r²SCAN": -12.2, "HSE06": -12.4, "DD-PBE0": -12.6, "HISS": -13.5, "HSE06, relaxed": -12.5}, "range_in_decades": 1.3, "log10_of_D_at_the_edge": {"r²SCAN": -12.2, "HSE06": -12.4, "DD-PBE0": -17.1, "HISS": -15.4, "HSE06, relaxed": -12.5}}}, "Arrhenius_fit_of_D": {"activation_energy_eV": {"r²SCAN": 1.37, "HSE06": 1.43, "DD-PBE0": 1.46, "HISS": 1.67, "HSE06, relaxed": 1.45}, "log10_of_D0_in_cm²/s": {"r²SCAN": -2.0, "HSE06": -1.7, "DD-PBE0": -1.6, "HISS": -1.0, "HSE06, relaxed": -1.7}}, "notes": ["In the search, the defect was undone at 52 minima of charge +2, and the film gained under 0.05 eV at each.", "Of the minima that the fit picked, 1 was converged and kept."], "run_times": ["rough r²SCAN relaxations of a search, in our DFT code, 190 runs (168 atoms): 7 to 41 s each on one H200.", "rough r²SCAN searches for saddles, from guesses or nudged elastic bands, with their descents, in our DFT code, 209 runs (167 atoms): 27 to 157 s each on one H200.", "rough r²SCAN searches for saddles, from guesses or nudged elastic bands, with their descents, in our DFT code (167 atoms): 94 s on one H100.", "rough r²SCAN nudged elastic bands with twice the images, and their saddles and descents, in our DFT code, 2 runs (167 atoms): 86 to 95 s each on one H200.", "rough r²SCAN relaxations of a search, in our DFT code, 6 runs (168 atoms): 297 to 659 s each on 8 vCPUs (AMD EPYC, Intel Xeon).", "r²SCAN relaxation and single point, in our DFT code, 7 runs (167 atoms): 13 to 30 s each on one H200.", "single points in HSE06, DD-PBE0, HISS, with the search for lower states, in our DFT code, 17 runs (167 atoms): 38 to 80 s each on one H200.", "HSE06 relaxation and single point, in our DFT code, 7 runs (167 atoms): 22 to 29 s each on one H200.", "the whole cell's rough r²SCAN force constants, by finite differences, in our DFT code, 17 runs (167 atoms): 120 to 277 s each on one H200.", "r²SCAN saddle search and single point, in our DFT code, 10 runs (167 atoms): 13 to 24 s each on one H200.", "HSE06 saddle search and single point, in our DFT code, 10 runs (167 atoms): 30 to 40 s each on one H200.", "the molecule O₂ in each method, in our DFT code (2 atoms): 229 s on 8 vCPUs (AMD EPYC).", "r²SCAN relaxation and single point, in our DFT code (167 atoms): 293 s on 8 vCPUs (Intel Xeon).", "single points in HSE06, DD-PBE0, HISS, with the search for lower states, in our DFT code (167 atoms): 69 s on one H100.", "HSE06 relaxation and single point, in our DFT code (167 atoms): 25 s on one H100.", "the whole cell's rough r²SCAN force constants, by finite differences, in our DFT code (167 atoms): 146 s on one H100."]}